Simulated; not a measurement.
{"reaction": "WCl6 + H → WCl5 + HCl", "what": "Abstraction in the gas: H takes Cl from W.", "about": "One reaction of two uncharged molecules in the gas. The first is a precursor for atomic layer or chemical vapour deposition, a fragment of one or the product of its earlier exchanges, and the other a co-reactant, etchant, by-product or radical that it may meet. Such reactions run where doses overlap, and are only analogues of those on a surface. The reaction was listed by rule, so the same pair may react faster in another way, and its molecules may never have been made. Each is taken as a monomer, though some, such as BH3 and many of Al's, dimerise. Formulas show which atoms are joined, and no multiple bonds.", "method": {"program": "PySCF 2.15.1, in Gaussian basis sets with density fitting. Elements beyond Kr have scalar-relativistic core potentials, and lighter ones no relativity.", "search": "The learned potential OrbMol-v2 searched each molecule's shapes, conformers and spins. It sought the path from random guesses with the bonds half made, and by drawing the free molecules together, and followed each saddle down on both sides. Isomers of one complex are taken to interconvert freely.", "structures": "The lowest few forms of each molecule and the lowest path's saddles were relaxed in ωB97X-D3(BJ), in def2-TZVP with def2-SVP on C and H. So were that path's intermediates, and the reactants' complex and the deepest one where the potential binds them by over 34 kJ/mol, in one whole spin. That functional also gave the harmonic vibrations (by finite differences), the dipoles, the Mayer bond orders and the Hirshfeld charges, whose free atoms are spherical, spin-restricted Hartree–Fock ones.", "energies": "Single points on those structures in def2-TZVPD, with no counterpoise correction. ωB97M-V is the main method, and each molecule has the spin that is lowest in it. Open shells are unrestricted, and so is a singlet saddle, pair's complex or molecule with a partly filled d shell, where ωB97X-D3(BJ) finds that lower. Those states were tested for stability only in that functional, from which the others start. The d⁰ molecules of Cr, Ru and Os were tested too, unless a doubt says otherwise, but are taken as open shells only where all four functionals prefer that by 8 kJ/mol or more, since exact exchange favours it. Other singlet molecules are restricted and untested. r²SCAN has no exact exchange, and usually puts barriers too low. Spin–orbit coupling is left out, but for the levels of free O, OH and halogen atoms, which are from separate first-order PBE0 runs in our DFT code.", "CCSD(T)": "On restricted Hartree–Fock orbitals with a frozen core, in def2-TZVPP, plus MP2's change on going to def2-QZVPP. It isn't extrapolated to a complete basis. Transition metals' outer s and p shells, and the d shells of Ga to Br and In to I, are correlated in these valence bases with no counterpoise correction, which overbinds their saddles and complexes (by up to 26 kJ/mol, or 39%, in a few tests in MP2).", "thermal_terms": "Ideal gases at 1 bar, of rigid rotors with unscaled harmonic vibrations, each in one conformer. The entropy of modes under about 100 cm⁻¹ is damped by Grimme's formula. All the methods share these terms.", "rates": "Transition-state theory from the free reactants over each saddle, with Eckart's tunnelling. That is in series with their meeting, as hard spheres 5 Å across, and with the products' parting, by detailed balance with such a meeting (or for a single product, with its falling apart at kT/h). They're forward rates, in the limit of high pressure, with any complex in a steady state. An error of 10 kJ/mol changes one eightfold at 300 °C. The shared entropies' error can be tenfold too, and isn't in the spread."}, "known_errors": ["Against measurements on small molecules, ωB97M-V missed three of our five marks. Its reaction enthalpies are off by 7 kJ/mol on average (8%) in 27 cases with no transition metal, which passed, and by 20 (24%) in 14 with one, which missed. Its 16 rates of abstraction are off threefold on average, which passed. Its 12 other rates are off twentyfold, and their changes between like cases by 106%, which missed. The worst are its only two of transition metals: Ti(NMe2)4 with NH3 is ten million times too slow, for no known reason, and Fe(CO)4 with H2, which changes spin, 20,000 times too fast. Its 20 activation energies are off by 7 kJ/mol (42%), which missed. In that order CCSD(T), which lacks that Ti case, is off by 6%, 16%, elevenfold, eightfold and 21%. Four more cases have no calculated rate. Nearly all the rates are of silanes and germanes, and none is of Mo, W, Ru, Rh or Ir, nor of an exchange between centres, a silylation, an addition to an oxo or a transfer of O.", "In 47 random cases with a rate, most of them small, a separate search from other random starts gave one over ten times higher in 1 (2%), by 300,000 times, and over ten times lower in 2.", "DFT refines only the potential's lowest saddle for a stage, unless that fails. "], "molecules": {"WCl6": {"spin": "singlet", "reacting_bonds": ["W–Cl 2.27 Å, order 1.17"], "charges_e": ["W +0.57"], "dipole_D": 0.01, "symmetry_number": 24}, "H": {"spin": "doublet", "dipole_D": 0.0, "symmetry_number": 1}, "WCl5": {"spin": "doublet", "charges_e": ["W +0.51"], "dipole_D": 0.77, "symmetry_number": 6}, "HCl": {"spin": "singlet", "reacting_bonds": ["H–Cl 1.28 Å, order 0.99"], "dipole_D": 1.26, "symmetry_number": 1}}, "reaction_enthalpy_at_298_K_kJ_mol": {"ωB97M-V": -240.3, "PW6B95-D3(BJ)": -208.0, "PBE0-D3(BJ)": -203.6, "r²SCAN-D4": -179.4, "CCSD(T)": -220.8, "range": "60.9 kJ/mol, 29% of their mean size", "signs": "agree"}, "of_which_zero_point_kJ_mol": 13.7, "reaction_entropy_at_298_K_J_mol_K": 63.6, "ωB97M-V_reaction_free_energy_at_1_bar_kJ_mol": {"100 °C": -263.9, "200 °C": -269.8, "300 °C": -275.3, "400 °C": -280.6}, "paths": [{"whole_spin": "doublet", "tries": 264, "path": "The lowest found. A lower one may exist.", "stages": [{"saddle_between": "the reactants' complex and the products' complex, by descents in DFT", "imaginary_mode_cm-1": "563i", "enthalpy_over_the_free_reactants_at_298_K_kJ_mol": {"ωB97M-V": 5.9, "PW6B95-D3(BJ)": -3.9, "PBE0-D3(BJ)": -5.9, "r²SCAN-D4": -15.0, "CCSD(T)": 4.3, "range": "20.9 kJ/mol, of values near zero", "signs": "differ"}, "of_which_zero_point_kJ_mol": 2.5, "entropy_at_298_K_J_mol_K": -70.8, "parting": ["W–Cl 2.28 Å, order 1.13"], "forming": ["H–Cl 2.39 Å, order 0.05"], "charge_on_the_first_reactants_atoms_e": -0.03, "spin_on_them": 0.23, "structure_Å": "W 0.00 0.00 0.00; Cl 1.30 0.97 -1.59; Cl -1.84 1.07 -0.81; Cl 0.45 1.75 1.39; Cl -0.45 -1.75 -1.39; Cl -1.24 -0.95 1.65; Cl 1.84 -1.08 0.81; H 2.38 0.70 2.32"}]}], "rates": {"°C": [100, 200, 300, 400], "log10_rate_constant_cm3_per_molecule_and_s": {"ωB97M-V": [-10.9, -10.5, -10.3, -10.1], "PW6B95-D3(BJ)": [-9.6, -9.5, -9.5, -9.4], "PBE0-D3(BJ)": [-9.4, -9.3, -9.3, -9.3], "r²SCAN-D4": [-8.7, -8.8, -8.8, -8.8], "CCSD(T)": [-10.6, -10.3, -10.1, -10.0], "range": [2.2, 1.7, 1.5, 1.3]}, "ωB97M-V_log10_chance_per_collision": [-2.2, -1.9, -1.7, -1.6], "ωB97M-V_limited_at_300_°C_by": "a saddle", "ωB97M-V_tunnelling_factor_at_the_highest_saddle": [1.2, 1.1, 1.1, 1.1]}, "doubts": ["An open 5d shell has strong spin–orbit coupling, which is left out, and can move these energies by tens of kJ/mol.", "Some of these results are doubtful; see the notes after them."], "notes_on_the_results": {"doubts": ["DFT didn't confirm the potential's lowest saddle for a stage of the doublet path, so the one given is from its next, which was up to 39 kJ/mol higher."]}, "run_times": ["search over shapes, conformers and spins, with the learned potential OrbMol-v2, 3 runs (2 to 7 atoms): 10 to 28 s each on 4 vCPUs (AMD EPYC).", "ωB97X-D3(BJ) relaxations and vibrations, and single points in four functionals, in PySCF (7 atoms): 543 s on 8 vCPUs (AMD EPYC).", "ωB97X-D3(BJ) relaxations and vibrations, and single points in four functionals, in PySCF, 2 runs (1 to 2 atoms): 3 to 8 s each on 4 vCPUs (AMD EPYC).", "ωB97X-D3(BJ) relaxations and vibrations, and single points in four functionals, in PySCF (6 atoms): 1,793 s on 16 vCPUs (AMD EPYC).", "search for a reaction's path, with the learned potential OrbMol-v2, 2 runs (8 atoms): 101 to 300 s each on 16 vCPUs (AMD EPYC, Intel Xeon).", "ωB97X-D3(BJ) saddle search and vibrations, and single points in four functionals, in PySCF (8 atoms): 8,739 s on 8 vCPUs (AMD EPYC).", "CCSD(T) in a triple-zeta basis, and MP2 in that and a quadruple-zeta one, in PySCF (8 atoms): 9,076 s on 32 vCPUs (AMD EPYC).", "CCSD(T) in a triple-zeta basis, and MP2 in that and a quadruple-zeta one, in PySCF, 2 runs (6 to 7 atoms): 1,409 to 5,439 s each on 16 vCPUs (AMD EPYC).", "CCSD(T) in a triple-zeta basis, and MP2 in that and a quadruple-zeta one, in PySCF, 2 runs (1 to 2 atoms): 2 to 4 s each on 4 vCPUs (AMD EPYC)."]}